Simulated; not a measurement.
{"formula": "MgAu5Al", "space_group": "P4/mmm", "property": "orbital make-up of the electronic states", "method": {"name": "r²SCAN, with Löwdin's projections of the states", "program": "our DFT code", "known_error": "In our tests on 61 crystals, our DFT code and VASP agreed within 0.05 eV on a centre and 1 point on a share nine times in ten, but another choice of orbitals often changes a share by 10 to 60% of itself, and typically moves a centre by 0.1 eV, or by 0.3 for an early metal's d and 0.7 for a metal's p."}, "notes": ["Our DFT code projects the states on free atoms' orbitals, made orthogonal by Löwdin's method, and our own script averages over energy, so counts and shares are approximate.", "A shell's centre is the mean energy of the middle 80% of its filled states, over all its element's atoms, and its marks are the means around their 10% and 90% points. Its count includes its share of the bonds, so a formally empty shell has one too.", "Energies are from the Fermi level, and states are counted down to −12 eV, or −17 for Al 3p. A shell may have gaps between its marks, so its centre is a mean and needn't be a level. Weight in a distant band can pull a mark far out, and the centre too.", "Densities of states are of both spins, and are converged to about 5%, except beside narrow peaks and in dips. Those at the Fermi level are averaged over about 0.1 eV, so beside a steep edge they take in its tail.", "These states are calculated without spin–orbit coupling, which would split Au 5d."], "caution": "Some of these results are doubtful; see the notes after them.", "values": {"filled_shells": {"Au 5d": {"electrons_per_atom": 9.7, "centre_eV": -4.91, "lower_mark_eV": -6.6, "upper_mark_eV": -3.2}, "Al 3p": {"electrons_per_atom": 2.6, "centre_eV": -4.25, "lower_mark_eV": -7.6, "upper_mark_eV": -0.7}}, "states_at_the_fermi_level_per_eV_per_atom": 0.29, "mean_states_per_eV_per_atom_in_ranges_from_the_fermi_level": {"−1.5 to 0 eV": 0.28, "−0.3 to 0 eV": 0.29, "0 to 0.3 eV": 0.29, "0 to 1.5 eV": 0.26}, "shares_at_the_fermi_level_percent": {"Au 5d": 18, "Al 3p": 18, "the rest": 64}, "states_at_the_fermi_level_per_eV_per_atom_of_its_element": {"Au 5d": 0.075, "Al 3p": 0.37}}, "structure": {"cell": {"a": 4.235, "c": 6.945}, "sites": [["Mg", "1a", 0, 0, 0], ["Au", "1c", 0.5, 0.5, 0], ["Au", "4i", 0, 0.5, 0.2847], ["Al", "1d", 0.5, 0.5, 0.5]], "relaxed_in": "r²SCAN", "starting_structure": "a guess, made by putting other elements into another crystal's structure, and relaxing or resizing it with learned potentials"}, "ground_state": {"method": "r²SCAN", "program": "our DFT code", "energy_above_hull_meV_per_atom": 5, "magnetic_order": "none"}, "notes_on_the_results": {"notes": ["Within 1.5 eV of the Fermi level the density of states, per eV and atom and averaged over about 0.1 eV, is highest (0.30) at −0.90 eV. Within 1.5 eV of the Fermi level it is lowest (0.25) at +0.75 eV.", "The rest of the states lies in shells that aren't named, such as most elements' outer s, or in no orbital, as between the atoms. At the Fermi level it is so large that the named shells are a poor description. Most metals' empty p shells aren't projected on, so their neighbours' counts and shares take in part of that weight."]}, "run_times": {"this_property": ["Our DFT code, r²SCAN single point with density of states (7 atoms, 405 k-points, 2,560-point k-mesh for the density of states): 37 s on 4 vCPUs (AMD EPYC)."]}}